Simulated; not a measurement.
{"property": "nucleation of a metal on a surface: a small cluster, flat against heaped", "metal": "Sb", "atoms": 5, "substrate": "TiN(111), with a full layer of NH in the places of the next N", "series": ["Sb clusters on TiN(111), with a full layer of NH in the places of the next N, by the number of atoms", "Clusters of 5 atoms on TiN(111), with a full layer of NH in the places of the next N, by the metal", "Clusters of 5 Sb atoms, by the substrate"], "slab": "The slab was cut from the bulk crystal, with 7 atomic layers, of which 4 are Ti. The lowest 3 are held at the bulk's places. A held layer of O covers its back. Its cell has 120 atoms. The full, ordered layer is an idealised ending.", "method": "Plane-wave PAW DFT, with a dipole correction, a 3×3 k-mesh and 0.15 eV of Gaussian smearing, from which the energies are extrapolated to none. r²SCAN+rVV10 (cutoff 570 eV) chose the structures. RPBE (510 eV) and PBEsol (510 eV) relaxed those again wherever they give a value, with no wider search. All are on r²SCAN+rVV10's lattice. In the DFT code each final energy had a search for lower electronic states with collinear spins, which doesn't try every magnetic order. There is no spin–orbit, zero-point or thermal term, and no vibrations were calculated. The free atom is in each method's lowest state, which needn't be the real atom's.", "search": "The learned potentials PET-MAD-S v1.6.0 and PET-OMat-S v1.0.0 (with D3) and a third one relaxed 550 random, grown and altered starts, some of them as deep as the lone adatom, and any that split or came within 4.3 Å of its periodic image was dropped. r²SCAN+rVV10 at 450 eV on a 2×2 k-mesh shifted off Γ began to relax 27 of their low structures, and went on with 7, of which 4 had the full settings. A potential also chose some of the relaxations' steps, but every structure here ends on DFT's own forces (at most 0.06 eV/Å, or 0.08 in the other relaxed methods). RPBE's values for the lone adatom are from another structure, which another search had chosen, and which is 0.05 eV lower in that method. The lone adatom was relaxed from a structure that another search had found.", "definitions": "A cluster is heaped if an atom sits on top of others, or stands over 1.2 Å above one and clearly further from the slab, so an upright one counts. Any other is called flat, and can be tilted, puckered or even three-dimensional. Either may be a saddle. One under which a bond of the slab has parted counts apart, as reacted. Reactions, alloying and defects weren't searched for. But for their difference, the energies are of the lower of flat and heaped, and a positive binding is a gain.", "known_errors": "This method missed our own marks against measurements. In r²SCAN+rVV10, dimers' binding on metals had a median error of 47% (0.09 eV; always guessing the measured median gives 34%), too strong in 6 of 14, with the right sign in 10 of 11 changes over 0.1 eV. Lone atoms' binding, nearly all on metals, had a median error of 26% (0.53 eV; always guessing the measured median gives 15%), too strong in 21 of 26, with the right sign in 48 of 62 changes over 0.1 eV. Whether the flat cluster of six is the lower gave the observed wetting in 50 of 59 pairs, and wrongly said 'wets' in 9 and 'does not wet' in 0, while guessing that metals alone are wetted gets 50. No nitride, silica or passivated face was among these. A search of twice the effort from another seed, on 25 random pairs of this sort, ended over 0.1 eV lower for 8 of 129 structures and as much higher for 1 (by at most 1.2 eV, or 11% of that one's binding against free atoms). It found 6 forms that the first hadn't, and missed 3. With a denser mesh (and a metal one layer thicker) or a wider sheet, the binding per atom of 12 clusters of four against free atoms moved by at most 0.09 eV (2%). Heaped less flat moved by at most 0.11 eV (10% of its mean size), but for one case whose new search missed the lowest heap, by 2.0 eV.", "doubts": ["Some of these results are doubtful; see the notes after them."], "energies_eV": {"heaped less flat, for the whole cluster (positive if flat is lower)": {"r²SCAN+rVV10": 0.31, "RPBE": -0.13, "PBEsol": 0.05}, "binding per atom, against lone adatoms": {"r²SCAN+rVV10": 1.83, "RPBE": 1.86, "PBEsol": 1.43}, "binding of the last atom, against a lone adatom": {"r²SCAN+rVV10": 1.66, "RPBE": 1.33, "PBEsol": 1.04}, "binding per atom, against free atoms": {"r²SCAN+rVV10": 2.38, "RPBE": 2.0, "PBEsol": 2.59}, "binding against two clusters, of 3 and 2 atoms": {"r²SCAN+rVV10": 2.19, "PBEsol": 2.11}}, "agreement_on_the_sign": {"heaped less flat, for the whole cluster (positive if flat is lower)": "the methods disagree", "binding per atom, against lone adatoms": "all 3 methods agree"}, "structures_in_r²SCAN+rVV10": {"surface_cell_ang": [[10.35, 0.0], [-5.17, 8.96]], "flat": {"shape": "planar", "raised_atoms": 0, "distances_between_neighbours_ang": [2.71, 2.71, 2.71, 2.71, 2.71], "each_atom's_nearest_in_the_slab_ang": ["H 2.95, H 3.07, H 3.16", "H 2.87, H 3.08", "H 2.94, H 3.06, H 3.18", "H 2.88, H 3.07", "H 3.02, H 3.02, H 3.25"], "heights_over_the_clean_slab's_highest_atom_but_H_ang": [3.55, 3.59, 3.55, 3.59, 3.58], "largest_move_of_a_slab_atom_but_H_ang": 0.02, "bader_charge_e": -0.55, "atoms'_Hirshfeld_moments_muB": [0.0, 0.0, 0.0, 0.0, 0.0], "moment_of_the_cell_muB": 0.0, "work_function_eV": 5.06, "binding_within_the_cluster_lifted_off_and_frozen_eV": 9.43, "binding_of_that_frozen_cluster_to_the_slab_eV": 2.48, "distance_to_its_periodic_image_ang": 6.0, "atoms_from_its_middle_ang": ["Sb -1.86 1.36 -0.02", "Sb 0.72 2.19 0.01", "Sb -1.87 -1.34 -0.02", "Sb 0.70 -2.20 0.02", "Sb 2.30 -0.01 0.01"], "nearest_slab_atoms_ang": ["H 1.72 1.44 -2.57", "H 1.72 -1.46 -2.57", "H -3.35 -1.49 -2.56", "H -3.35 1.48 -2.56", "H -0.82 -0.01 -2.57", "H -0.80 -2.92 -2.57", "H -0.80 2.91 -2.57", "H 4.30 -0.01 -2.56"]}, "heaped": {"shape": "three-dimensional", "raised_atoms": 1, "distances_between_neighbours_ang": [2.8, 2.84, 2.84, 2.88, 2.88, 2.88, 2.88, 3.65], "each_atom's_nearest_in_the_slab_ang": ["H 2.72, H 2.90, H 2.96", "H 3.29", "H 2.83, H 2.95, H 2.96", "H 3.25", "H 5.08"], "heights_over_the_clean_slab's_highest_atom_but_H_ang": [3.38, 4.06, 3.33, 3.9, 5.93], "largest_move_of_a_slab_atom_but_H_ang": 0.03, "bader_charge_e": -0.28, "atoms'_Hirshfeld_moments_muB": [0.3, 0.0, 0.0, 0.0, 0.1], "moment_of_the_cell_muB": 0.4, "work_function_eV": 3.95, "binding_within_the_cluster_lifted_off_and_frozen_eV": 10.56, "binding_of_that_frozen_cluster_to_the_slab_eV": 1.05, "distance_to_its_periodic_image_ang": 6.4, "atoms_from_its_middle_ang": ["Sb 0.53 2.25 -0.74", "Sb -1.72 0.66 -0.06", "Sb -0.50 -1.84 -0.79", "Sb 1.82 -0.23 -0.22", "Sb -0.13 -0.85 1.81"], "nearest_slab_atoms_ang": ["H 1.20 1.11 -3.12", "H -1.26 -0.43 -3.13", "H -1.11 2.43 -3.12", "H 1.32 -1.95 -3.11", "H 1.26 3.86 -3.12", "H -1.28 -3.51 -3.11"]}}, "lone_adatom": {"binding_against_the_free_atom_eV": {"r²SCAN+rVV10": 0.55, "RPBE": 0.14, "PBEsol": 1.16}, "in_r²SCAN+rVV10": {"each_atom's_nearest_in_the_slab_ang": ["N 2.13, N 2.13"], "heights_over_the_clean_slab's_highest_atom_but_H_ang": [1.81], "largest_move_of_a_slab_atom_but_H_ang": 0.25, "bader_charge_e": 0.67, "atoms'_Hirshfeld_moments_muB": [0.0], "moment_of_the_cell_muB": 0.0, "work_function_eV": 3.12}}, "free_atom's_unpaired_electrons": {"r²SCAN+rVV10": 3.0, "RPBE": 3.0, "PBEsol": 3.0}, "clean_slab_in_r²SCAN+rVV10": {"work_function_eV": 2.51}, "other_runs": "Those of the lone adatom, the clean slab and the other references are in this pair's record of two atoms, and each smaller cluster's in its own.", "notes_on_the_results": {"doubts": ["The lone adatom is only metastable. A separate search found one that stretches or opens a bond of the surface, and is more strongly bound by 0.83 eV in r²SCAN+rVV10 (60% of its binding) and 0.62 eV in RPBE (81% of its binding).", "No energy in RPBE is given that would use r²SCAN+rVV10's heaped cluster of 3. "]}, "run_times": ["relaxations with a learned potential, and not DFT, 5 runs (125 atoms): 1 to 23 s each on one shared H100.", "search for a cluster's structures on the learned potential PET-MAD-S v1.6.0 (125 atoms): 423 s on 8 vCPUs (Intel Xeon).", "search for a cluster's structures on the learned potential PET-OMat-S v1.0.0 (125 atoms): 458 s on 8 vCPUs (AMD EPYC).", "r²SCAN+rVV10 points of a first look at a cluster, in the DFT code, 8 runs (125 atoms): 82 to 196 s each on 8 vCPUs (AMD EPYC, AMD EPYC 9755, Intel Xeon).", "r²SCAN+rVV10 points of a first look at a cluster (first steps chosen on PET-OMat-S v1.0.0, corrected to them), in the DFT code, 4 runs (125 atoms): 89 to 191 s each on 8 vCPUs (AMD EPYC, AMD EPYC 9755, Intel Xeon).", "r²SCAN+rVV10 points of a first look at a cluster (first steps chosen on PET-MAD-S v1.6.0, corrected to them), in the DFT code, 7 runs (125 atoms): 126 to 244 s each on 8 vCPUs (AMD EPYC, AMD EPYC 9755, Intel Xeon).", "r²SCAN+rVV10 points that relax a cluster (first steps chosen on PET-MAD-S v1.6.0, corrected to them), in the DFT code, 2 runs (125 atoms): 110 to 264 s each on 8 vCPUs (AMD EPYC 9755, Intel Xeon).", "r²SCAN+rVV10 points that relax a cluster (first steps chosen on PET-OMat-S v1.0.0, corrected to them), in the DFT code (125 atoms): 73 s on 8 vCPUs (Intel Xeon).", "r²SCAN+rVV10 points that relax a cluster, with the search for lower states, in the DFT code, 3 runs (125 atoms): 879 to 2,461 s each on 32 vCPUs (AMD EPYC 9755, Intel Xeon).", "r²SCAN+rVV10 points that relax a cluster, with the search for lower states (first steps chosen on PET-MAD-S v1.6.0, corrected to them), in the DFT code (125 atoms): 406 s on 32 vCPUs (AMD EPYC).", "search for a cluster's structures at the lone adatom's depth, on the learned potential PET-MAD-S v1.6.0 (125 atoms): 398 s on 16 vCPUs (AMD EPYC).", "search for a cluster's structures at the lone adatom's depth, on the learned potential PET-OMat-S v1.0.0 (125 atoms): 400 s on 16 vCPUs (Intel Xeon).", "r²SCAN+rVV10 points of a first look at a cluster (first steps chosen on PET-MAD-S v1.6.0, corrected to them), in the DFT code, 4 runs (125 atoms): 21 to 37 s each on one H100.", "r²SCAN+rVV10 points of a first look at a cluster (first steps chosen on PET-OMat-S v1.0.0, corrected to them), in the DFT code, 4 runs (125 atoms): 17 to 24 s each on one H100.", "RPBE points that relax a cluster, with the search for lower states, in the DFT code, 2 runs (125 atoms): 255 to 628 s each on 32 vCPUs (AMD EPYC, Intel Xeon).", "PBEsol points that relax a cluster, with the search for lower states, in the DFT code, 2 runs (125 atoms): 314 to 346 s each on 32 vCPUs (AMD EPYC, Intel Xeon).", "r²SCAN+rVV10 single points of a cluster lifted off its slab, with the search for lower states, in the DFT code, 2 runs (5 atoms): 86 to 342 s each on 8 vCPUs (AMD EPYC 9755)."]}